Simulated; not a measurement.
{"formula": "Hf2Ni3Sn2", "space_group": "R3m", "property": "Bader charges", "method": {"name": "r²SCAN, with Bader's analysis of the density", "program": "our DFT code", "known_error": "In our tests on over 100 crystals, our DFT code's and VASP's mean charges of an element differed by 0.01 e in the median, and by about 0.3 e at most, in perchlorates, where our DFT code's match a calculation with all the electrons."}, "notes": ["Sites are numbered by element in the order of the structure's list, and are given only where an element's atoms differ by 0.05 e or more.", "A Bader charge is not an oxidation state: in a salt it's usually smaller, and in an alloy it also counts how the atoms share the space.", "Our own script averages the atoms' charges, and gives any maximum of the density on a bond between two like atoms of a non-metal or metalloid to those atoms.", "Electrons between the atoms, as in an electride, count as an atom's unless the density has a maximum there.", "The values leave out spin–orbit coupling."], "values": {"mean_charges_e": {"Hf": 1.56, "Ni": -0.85, "Sn": -0.28}, "charges_of_unlike_sites_e": {"Ni1": -1.0, "Ni2": -0.92, "Ni3": -0.63, "Sn1": -0.18, "Sn2": -0.38}, "mean_basin_volumes_Å3": {"Hf": 14.3, "Ni": 15.1, "Sn": 21.5}}, "structure": {"cell": {"a": 4.349, "c": 21.405}, "sites": [["Hf", "3a", 0, 0, 0], ["Hf", "3a", 0, 0, 0.4946], ["Ni", "3a", 0, 0, 0.1217], ["Ni", "3a", 0, 0, 0.6227], ["Ni", "3a", 0, 0, 0.8763], ["Sn", "3a", 0, 0, 0.2491], ["Sn", "3a", 0, 0, 0.7461]], "relaxed_in": "r²SCAN", "starting_structure": "a guess, made by putting other elements into a known structure and scaling its cell"}, "ground_state": {"method": "r²SCAN", "program": "our DFT code", "energy_above_hull_meV_per_atom": 83, "magnetic_order": "none"}, "run_times": {"this_property": ["Our DFT code, r²SCAN single point with Bader charges (7 atoms, 864 k-points): 50 s on 4 vCPUs (AMD EPYC)."]}}